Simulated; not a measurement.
{"material": "Pm-3m ZrRh₃(100) on I-42m Cu₂ZnGeSe₄(001)", "family": "metals on semiconductors and insulators", "design": {"substrate": "Cu2ZnGeSe4", "film": "ZrRh3", "fit": 1}, "method": "One abrupt interface between two stoichiometric slabs in vacuum, at 0 K, with the film strained to the substrate. Indices are on the axes of each space group's standard setting. Each crystal was relaxed beforehand in r²SCAN+rVV10 in VASP. The learned potential PET-MAD ranked its faces and endings, and with D3 chose the arrangement, and but for magnetic metals and some other magnets set the film's thinning and inner displacements and each slab's far face, which DFT holds as they are. r²SCAN+rVV10 in our DFT code (PAW, 480 eV, dipole correction) relaxed up to 6 Å on each side of the interface, and the same atoms of each slab alone, for up to three pairs of endings. The values are those of the pair with the highest work of separation less the cost of its two cuts, which is the potential's less what the bare slabs gain in DFT. Band edges are those of the unstrained bulk crystals in HSE06, plus any spin–orbit shift from r²SCAN in VASP, lined up by the atoms' potentials in each slab's middle, and followed to the interface along any field there.", "check_against_measurements": {"summary": "The barriers were compared with published measurements on 249 pairs, whatever face was measured and with a pair's two barriers related by its measured gap, and were 0.45 eV off for electrons and 0.53 for holes (root mean square), with the largest misses on wide gaps. Their differences between two substrates under one metal beat predicting none, though for electrons only narrowly without the gaps of over 5 eV, but those between two metals on one substrate didn't: they were 0.44 eV off against 0.38, though 70% of those measured at 0.2 eV or more had the right sign. The works were compared with those of 62 pairs, mostly from liquid drops on ceramics or glass and then raised by 28% (the median by which the solid metals' calculated surface energies exceed their liquids' measured surface tensions), and were 0.76 J/m² too high on average, most of all on nitrides, SiC and diamond, and their differences were worse than predicting none (1.04 against 0.54 J/m²). The dipole is unchecked. Where two metals' barriers were calculated to differ by 0.65 eV or more, the measured difference was typically a third of that, so a ranking of metals is the calculation's, and may not hold in real contacts. The 25 electron barriers that were calculated at 0.6 eV or less, with 1.5 eV or more for holes, were 0.5 eV too low on average. About a fifth of the library was added after this comparison: most of its magnets, ordered alloys and semimetals, every crystal of over 24 atoms, and those with Pr, Nd or a noble gas. Eleven electron barriers with those metals, seven of them Cr's, were then 0.77 eV off, or 0.43 without Cr on BN, which was 2.2 eV too low. Three more were stopped unfinished.", "properties": {"electron barrier": {"bar": "missed, with an error in a change of substrate of 0.63 eV, against a bar of 0.40 and 1.31 for predicting no change", "least_change_taken_as_resolved": "0.65 eV"}, "hole barrier": {"bar": "missed, with an error in a change of substrate of 0.80 eV, against a bar of 0.40 and 1.71 for predicting no change", "least_change_taken_as_resolved": "0.8 eV"}}, "failed": {"a barrier's change between two metals on one substrate": "an error of 0.44 eV, against a bar of 0.40 and 0.38 for predicting no change", "work of separation": "an error in a change of 1.04 J/m², against a bar of 0.45 and 0.54 for predicting no change"}}, "warnings": ["Nothing tests how far the two crystals would react in time, or whether this interface could be grown. Other faces, endings or oxygen contents can give very different values."], "caution": "Some of these results are doubtful; see the notes after them.", "substrate": {"formula": "Cu2ZnGeSe4", "space_group": "I-42m", "lattice_lengths_A": [5.562, 5.562, 11.136], "face": "(001)", "cells_in_the_ending": 1, "outer_planes_before_relaxing": "Cu, Se₂ at 1.3 Å, ZnGe at 2.8 Å (the cut goes through a plane of Cu₂, and leaves it partly filled, with Cu)", "on_the_relaxed_bare_face": "each element's outermost atom lies at a depth of 0.0 Å for Cu, 0.2 Å for Se, 1.6 Å for Zn and 1.7 Å for Ge", "hse06_gap_eV": 0.8, "r2scan_rvv10_gap_without_spin_orbit_coupling_eV": 0.11, "spin_orbit_coupling_included": true, "bare_ionisation_energy_eV": 5.18, "bare_electron_affinity_eV": 4.38}, "film": {"formula": "ZrRh3", "space_group": "Pm-3m", "lattice_lengths_A": [3.922, 3.922, 3.922], "face": "(100)", "cells_in_the_ending": 1, "outer_planes_before_relaxing": "Rh₂, ZrRh at 2.0 Å", "on_the_relaxed_bare_face": "each element's outermost atom lies at a depth of 0.0 Å for Rh and 1.8 Å for Zr", "note": "The lattice lengths are the unstrained crystal's, and the bare levels the strained film's.", "bare_work_function_eV": 4.81}, "fit": "2 cells of ZrRh₃(100) on 1 of Cu₂ZnGeSe₄(001), with [01-1] along [100], in 30.9 Å² and 56 atoms; the film is strained by +0.3% and +0.3% in the plane and −0.2% along its normal", "values": {"electron_barrier_eV": 0.34, "hole_barrier_eV": 0.45, "work_of_separation_J_per_m2": 2.4, "shortest_distance_across_A": 2.42, "interface_dipole_eV": 0.08}, "standard_errors": {"electron_barrier_eV": 0.2, "hole_barrier_eV": 0.2, "interface_dipole_eV": 0.2}, "definitions": {"electron_barrier_eV": "The substrate's conduction edge less the Fermi level.", "hole_barrier_eV": "The Fermi level less the substrate's valence edge.", "work_of_separation_J_per_m2": "The energy to part the interface into two relaxed slabs, with the film still strained.", "shortest_distance_across_A": "The shortest distance between an atom of the substrate and one of the film.", "interface_dipole_eV": "How far joining raises the film's levels against the substrate's, from where a common vacuum level puts them.", "standard_errors": "Rough allowances for tied endings, a field in a slab, charge in r²SCAN's bands or a semimetal's gap on the k-mesh. They aren't statistical, and leave out the method's own error."}, "search": ["the learned potential PET-MAD, with D3's dispersion, relaxed 32 placings of 2 pairs of endings, and has a work of separation of 2.51 J/m² for this one", "Cu₂ZnGeSe₄ ends, before relaxing and in one cell of its face, in Cu, Se₂ at 1.3 Å, ZnGe at 2.8 Å (the cut goes through a plane of Cu₂, and leaves it partly filled, with Cu)", "ZrRh₃ ends, before relaxing and in one cell of its face, in Rh₂, ZrRh at 2.0 Å"], "other_endings": ["in the same DFT with ZrRh₃ ending in ZrRh, Rh₂ at 2.0 Å, which ranks 0.07 J/m² behind: electron barrier 0.26 eV, hole barrier 0.53 eV, dipole −0.08 eV and work of separation 2.34 J/m², with a bare work function of 4.56 eV for ZrRh₃ and Rh–Se nearest across (its joined cell's furthest atom, of Cu, moved 1.68 Å; less sure, for charge in r²SCAN's own bands and a rearranged joined cell)"], "bonding": "shortest distance across 2.42 Å (Rh–Se, the film's atom first); contacts within 1.17 times their covalent radii and 0.7 Å of both atoms' shortest: Rh–Se 19.4 per nm² at 2.42–2.62 Å, Rh–Cu 12.9 per nm² at 2.52–2.79 Å", "structure": {"cell_A": [[5.562, 0.0, 0.0], [0.0, 5.562, 0.0], [0.0, 0.0, 44.8]], "symbols": "Cu Se Se Zn Ge Se Se Cu Cu Se Se Zn Ge Se Se Cu Cu Se Se Zn Ge Se Se Cu Cu Se Se Zn Ge Se Se Cu Zr Rh Rh Rh Zr Rh Rh Rh Zr Rh Rh Rh Zr Rh Rh Rh Zr Rh Rh Rh Zr Rh Rh Rh", "substrate_atoms": 32, "positions_from_the_learned_potential_A": [[2.78, 0.02, 6.59], [1.17, 4.06, 6.78], [4.4, 1.51, 6.78], [2.78, 2.78, 8.19], [5.56, 5.56, 8.25], [4.18, 4.2, 9.69], [1.37, 1.36, 9.69], [5.56, 2.78, 11.03], [2.78, 5.56, 11.03], [4.14, 1.42, 12.37], [1.42, 4.14, 12.37], [5.56, 5.56, 13.81], [2.78, 2.78, 13.81], [1.42, 1.42, 15.25], [4.14, 4.14, 15.25], [2.78, 5.56, 16.6], [5.56, 2.78, 16.6], [1.36, 4.2, 17.94], [4.2, 1.36, 17.94], [2.78, 2.78, 19.38], [5.56, 5.56, 19.38], [4.2, 4.2, 20.82], [1.36, 1.36, 20.82], [5.54, 2.75, 22.2], [2.71, 5.49, 22.14], [4.05, 1.38, 23.47], [1.4, 4.14, 23.58], [0.14, 0.23, 24.85], [3.1, 3.05, 25.02], [1.38, 1.8, 26.35], [4.45, 5.39, 27.11], [4.66, 2.84, 26.75], [1.66, 5.46, 38.14], [1.66, 2.68, 38.21], [3.05, 4.07, 36.3], [0.27, 4.07, 36.3], [1.66, 5.46, 34.32], [1.66, 2.68, 34.34], [3.06, 4.07, 32.4], [0.27, 4.08, 32.39], [1.68, 5.48, 30.45], [1.67, 2.68, 30.47], [3.01, 4.03, 28.52], [0.35, 4.07, 28.58], [4.45, 2.68, 38.14], [4.45, 5.46, 38.21], [0.27, 1.29, 36.3], [3.05, 1.29, 36.3], [4.44, 2.68, 34.32], [4.44, 5.46, 34.34], [0.26, 1.29, 32.39], [3.06, 1.29, 32.4], [4.43, 2.7, 30.41], [4.44, 5.49, 30.41], [0.25, 1.3, 28.53], [2.97, 1.31, 28.36]], "relaxed_positions_A": [[2.78, 0.02, 6.59], [1.17, 4.06, 6.78], [4.4, 1.51, 6.78], [2.78, 2.78, 8.19], [5.56, 5.56, 8.25], [4.18, 4.2, 9.69], [1.37, 1.36, 9.69], [5.56, 2.78, 11.03], [2.78, 5.56, 11.03], [4.14, 1.42, 12.37], [1.42, 4.14, 12.37], [5.56, 5.56, 13.81], [2.78, 2.78, 13.81], [1.42, 1.42, 15.25], [4.14, 4.14, 15.25], [2.78, 5.56, 16.6], [5.56, 2.78, 16.6], [1.36, 4.2, 17.94], [4.2, 1.36, 17.94], [2.78, 2.78, 19.38], [5.56, 5.56, 19.38], [4.2, 4.2, 20.82], [1.36, 1.36, 20.82], [5.53, 2.75, 22.2], [2.7, 5.49, 22.12], [4.06, 1.35, 23.46], [1.4, 4.14, 23.57], [0.23, 0.3, 24.83], [3.16, 3.08, 24.97], [1.4, 1.88, 26.39], [4.46, 5.38, 27.14], [4.67, 2.82, 26.76], [1.67, 5.45, 38.16], [1.67, 2.67, 38.23], [3.06, 4.06, 36.32], [0.28, 4.06, 36.32], [1.67, 5.45, 34.34], [1.67, 2.67, 34.36], [3.06, 4.06, 32.42], [0.27, 4.06, 32.41], [1.69, 5.49, 30.47], [1.67, 2.68, 30.5], [3.01, 4.02, 28.52], [0.36, 4.04, 28.58], [4.45, 2.67, 38.16], [4.45, 5.45, 38.23], [0.28, 1.28, 36.32], [3.06, 1.28, 36.32], [4.45, 2.67, 34.34], [4.45, 5.45, 34.36], [0.27, 1.28, 32.41], [3.06, 1.28, 32.41], [4.43, 2.68, 30.43], [4.45, 5.46, 30.44], [0.27, 1.27, 28.56], [2.99, 1.31, 28.39]], "largest_force_eV_per_A": 0.024}, "notes_on_the_results": {"known_limit": "Against measurements of liquid metals on crystals with a gap, this method's works of separation did worse than predicting no change. They are those of ideal, clean faces, and can be many times the measured ones, above all on diamond, SiC and nitrides. Our DFT code often warns that a k-mesh, which is shifted off Γ, lacks the crystal's symmetry. For 107 bulk crystals with that warning, the HSE06 gaps were within 0.1 eV of VASP's. Its effect on the slabs is untested. ", "warnings": ["Cu₂ZnGeSe₄'s bare levels, and so the dipole, are those of its partly filled plane, and may be far from a real surface's. So may the line-up, where the crystals hardly bond.", "The Fermi level has reached r²SCAN's own valence band, whose carriers hold it back, so the barriers are less sure. The edges are read just behind the relaxed atoms.", "The joined cell has rearranged, moving an atom of Se in Cu₂ZnGeSe₄ by 1.5 Å, and another search could end elsewhere."]}, "run_times": ["structure search with the learned potential PET-MAD and D3 (56 atoms): 119 s on 16 vCPUs (AMD EPYC).", "r²SCAN+rVV10 potentials and edges of a bulk crystal in our DFT code (8 atoms): 9 s on 16 vCPUs (Intel Xeon).", "HSE06 band edges of a bulk crystal in our DFT code (8 atoms): 12 s on 16 vCPUs (AMD EPYC).", "r²SCAN+rVV10 relaxation of a slab in our DFT code, 5 runs (24 to 56 atoms): 38 to 226 s each on 16 vCPUs (AMD EPYC, Intel Xeon).", "r²SCAN+rVV10 single point of a slab in our DFT code, 5 runs (24 to 56 atoms): 18 to 295 s each on 16 vCPUs (AMD EPYC, Intel Xeon)."]}